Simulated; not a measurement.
{"formula": "YMg9Cu3", "space_group": "C2/m", "property": "orbital make-up of the electronic states", "method": {"name": "r²SCAN, with Löwdin's projections of the states", "program": "our DFT code", "known_error": "In our tests on 61 crystals, our DFT code and VASP agreed within 0.05 eV on a centre and 1 point on a share nine times in ten, but another choice of orbitals often changes a share by 10 to 60% of itself, and typically moves a centre by 0.1 eV, or by 0.3 for an early metal's d and 0.7 for a metal's p."}, "notes": ["Our DFT code projects the states on free atoms' orbitals, made orthogonal by Löwdin's method, and our own script averages over energy, so counts and shares are approximate.", "A shell's centre is the mean energy of the middle 80% of its filled states, over all its element's atoms, and its marks are the means around their 10% and 90% points. Its count includes its share of the bonds, so a formally empty shell has one too.", "Energies are from the Fermi level, and states are counted down to −12 eV, or −17 for Y 4d. A shell may have gaps between its marks, so its centre is a mean and needn't be a level. Weight in a distant band can pull a mark far out, and the centre too.", "Densities of states are of both spins, and are converged to about 5%, except beside narrow peaks and in dips. Those at the Fermi level are averaged over about 0.1 eV, so beside a steep edge they take in its tail.", "The d shell of Y is wide enough to take in part of the neighbours' states, so its weight in the filled states and at the Fermi level can be too high."], "caution": "Some of these results are doubtful; see the notes after them.", "values": {"filled_shells": {"Y 4d": {"electrons_per_atom": 2.8, "centre_eV": -1.26, "lower_mark_eV": -3.8, "upper_mark_eV": -0.1}, "Cu 3d": {"electrons_per_atom": 9.8, "centre_eV": -3.04, "lower_mark_eV": -3.6, "upper_mark_eV": -2.4}}, "states_at_the_fermi_level_per_eV_per_atom": 0.53, "mean_states_per_eV_per_atom_in_ranges_from_the_fermi_level": {"−1.5 to 0 eV": 0.45, "−0.3 to 0 eV": 0.53, "0 to 0.3 eV": 0.44, "0 to 1.5 eV": 0.34}, "shares_at_the_fermi_level_percent": {"Y 4d": 29, "Cu 3d": 4, "the rest": 68}, "states_at_the_fermi_level_per_eV_per_atom_of_its_element": {"Y 4d": 2.0, "Cu 3d": 0.083}}, "structure": {"cell": {"a": 5.414, "b": 13.913, "c": 7.189, "beta": 109.43}, "sites": [["Y", "2a", 0, 0, 0], ["Mg", "2c", 0, 0, 0.5], ["Mg", "8j", 0.0905, 0.3899, 0.2106], ["Mg", "8j", 0.1571, 0.1787, 0.3308], ["Cu", "2d", 0, 0.5, 0.5], ["Cu", "4e", 0.25, 0.25, 0]], "relaxed_in": "r²SCAN", "starting_structure": "a guess, made by putting other elements into a known structure and scaling its cell"}, "ground_state": {"method": "r²SCAN", "program": "our DFT code", "energy_above_hull_meV_per_atom": 38, "magnetic_order": "none"}, "notes_on_the_results": {"notes": ["Within 1.5 eV of the Fermi level the density of states, per eV and atom and averaged over about 0.1 eV, is highest (0.54) at −0.05 eV. Within 1.5 eV of the Fermi level it is lowest (0.26) at +1.35 eV.", "The rest of the states lies in shells that aren't named, such as most elements' outer s, or in no orbital, as between the atoms. At the Fermi level it is so large that the named shells are a poor description. Most metals' empty p shells aren't projected on, so their neighbours' counts and shares take in part of that weight."]}, "run_times": {"this_property": ["Our DFT code, r²SCAN single point with density of states (13 atoms, 384 k-points, 1,960-point k-mesh for the density of states): 72 s on 16 vCPUs (Intel Xeon)."]}}